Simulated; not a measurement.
{"material": "C2/m Nb₆C₅(021) on Pm-3m PbTiO₃(100)", "family": "metals on semiconductors and insulators", "design": {"substrate": "PbTiO3 Pm-3m", "film": "Nb6C5", "fit": 1}, "method": "One abrupt interface between two stoichiometric slabs in vacuum, at 0 K, with the film strained to the substrate. Indices are on the axes of each space group's standard setting. Each crystal was relaxed beforehand in r²SCAN+rVV10 in VASP. The learned potential PET-MAD ranked its faces and endings, and with D3 chose the arrangement, and but for magnetic metals and some other magnets set the film's thinning and inner displacements and each slab's far face, which DFT holds as they are. r²SCAN+rVV10 in our DFT code (PAW, 480 eV, dipole correction) relaxed up to 6 Å on each side of the interface, and the same atoms of each slab alone, for up to three pairs of endings. The values are those of the pair with the highest work of separation less the cost of its two cuts, which is the potential's less what the bare slabs gain in DFT. Band edges are those of the unstrained bulk crystals in HSE06, plus any spin–orbit shift from r²SCAN in VASP, lined up by the atoms' potentials in each slab's middle, and followed to the interface along any field there.", "check_against_measurements": {"summary": "The barriers were compared with published measurements on 249 pairs, whatever face was measured and with a pair's two barriers related by its measured gap, and were 0.45 eV off for electrons and 0.53 for holes (root mean square), with the largest misses on wide gaps. Their differences between two substrates under one metal beat predicting none, though for electrons only narrowly without the gaps of over 5 eV, but those between two metals on one substrate didn't: they were 0.44 eV off against 0.38, though 70% of those measured at 0.2 eV or more had the right sign. The works were compared with those of 62 pairs, mostly from liquid drops on ceramics or glass and then raised by 28% (the median by which the solid metals' calculated surface energies exceed their liquids' measured surface tensions), and were 0.76 J/m² too high on average, most of all on nitrides, SiC and diamond, and their differences were worse than predicting none (1.04 against 0.54 J/m²). The dipole is unchecked. Where two metals' barriers were calculated to differ by 0.65 eV or more, the measured difference was typically a third of that, so a ranking of metals is the calculation's, and may not hold in real contacts. The 25 electron barriers that were calculated at 0.6 eV or less, with 1.5 eV or more for holes, were 0.5 eV too low on average. About a fifth of the library was added after this comparison: most of its magnets, ordered alloys and semimetals, every crystal of over 24 atoms, and those with Pr, Nd or a noble gas. Eleven electron barriers with those metals, seven of them Cr's, were then 0.77 eV off, or 0.43 without Cr on BN, which was 2.2 eV too low. Three more were stopped unfinished.", "properties": {"electron barrier": {"bar": "missed, with an error in a change of substrate of 0.63 eV, against a bar of 0.40 and 1.31 for predicting no change", "least_change_taken_as_resolved": "0.65 eV"}, "hole barrier": {"bar": "missed, with an error in a change of substrate of 0.80 eV, against a bar of 0.40 and 1.71 for predicting no change", "least_change_taken_as_resolved": "0.8 eV"}}, "failed": {"a barrier's change between two metals on one substrate": "an error of 0.44 eV, against a bar of 0.40 and 0.38 for predicting no change", "work of separation": "an error in a change of 1.04 J/m², against a bar of 0.45 and 0.54 for predicting no change"}}, "known_limit": "Against measurements of liquid metals on crystals with a gap, this method's works of separation did worse than predicting no change. They are those of ideal, clean faces, and can be many times the measured ones, above all on diamond, SiC and nitrides.", "warnings": ["Nothing tests how far the two crystals would react in time, or whether this interface could be grown. Other faces, endings or oxygen contents can give very different values."], "caution": "Some of these results are doubtful; see the notes after them.", "substrate": {"formula": "PbTiO3", "space_group": "Pm-3m", "lattice_lengths_A": [3.93, 3.93, 3.93], "face": "(100)", "cells_in_the_ending": 1, "outer_planes_before_relaxing": "TiO₂, PbO at 2.0 Å", "on_the_relaxed_bare_face": "each element's outermost atom lies at a depth of 0.0 Å for O, 0.2 Å for Ti and 1.7 Å for Pb", "hse06_gap_eV": 2.71, "r2scan_rvv10_gap_without_spin_orbit_coupling_eV": 1.91, "spin_orbit_coupling_included": true, "bare_ionisation_energy_eV": 6.4, "bare_electron_affinity_eV": 3.69}, "film": {"formula": "Nb6C5", "space_group": "C2/m", "lattice_lengths_A": [5.478, 9.474, 5.469], "face": "(021)", "cells_in_the_ending": 1, "outer_planes_before_relaxing": "NbC, NbC at 0.7 Å, Nb at 1.0 Å, C at 1.4 Å", "on_the_relaxed_bare_face": "each element's outermost atom lies at a depth of 0.0 Å for Nb and 0.1 Å for C", "note": "The lattice lengths are the unstrained crystal's, and the bare levels the strained film's.", "bare_work_function_eV": 3.52}, "fit": "2 cells of Nb₆C₅(021) on 5 of PbTiO₃(100), with [100] along [011], in 77.2 Å² and 213 atoms; the film is strained by +4.0% and −3.2% in the plane and +0.1% along its normal", "values": {"electron_barrier_eV": 0.17, "hole_barrier_eV": 2.54, "work_of_separation_J_per_m2": 2.26, "shortest_distance_across_A": 2.03, "interface_dipole_eV": -0.34}, "standard_errors": {"electron_barrier_eV": 0.2, "hole_barrier_eV": 0.2, "interface_dipole_eV": 0.2}, "definitions": {"electron_barrier_eV": "The substrate's conduction edge less the Fermi level.", "hole_barrier_eV": "The Fermi level less the substrate's valence edge.", "work_of_separation_J_per_m2": "The energy to part the interface into two relaxed slabs, with the film still strained.", "shortest_distance_across_A": "The shortest distance between an atom of the substrate and one of the film.", "interface_dipole_eV": "How far joining raises the film's levels against the substrate's, from where a common vacuum level puts them.", "standard_errors": "Rough allowances for tied endings, a field in a slab, charge in r²SCAN's bands or a semimetal's gap on the k-mesh. They aren't statistical, and leave out the method's own error."}, "search": ["the learned potential PET-MAD, with D3's dispersion, relaxed 48 placings of 6 pairs of endings, and has a work of separation of 2.44 J/m² for this one", "PbTiO₃ ends, before relaxing and in one cell of its face, in TiO₂, PbO at 2.0 Å", "Nb₆C₅ ends, before relaxing and in one cell of its face, in NbC, NbC at 0.7 Å, Nb at 1.0 Å, C at 1.4 Å"], "other_endings": ["in the same DFT with Nb₆C₅ ending in NbC, Nb at 0.5 Å, C at 0.8 Å, NbC at 1.3 Å, which ranks 0.19 J/m² behind: electron barrier 0.16 eV, hole barrier 2.55 eV, dipole −0.43 eV and work of separation 2.30 J/m², with a bare work function of 3.42 eV for Nb₆C₅ and Nb–O nearest across (its joined cell's furthest atom, of O, moved 2.32 Å; less sure, for charge in r²SCAN's own bands, a rearranged joined cell and the start of a reaction or of mixing)", "in the same DFT with Nb₆C₅ ending in NbC, NbC at 1.0 Å, NbC at 1.6 Å, Nb at 2.0 Å, which ranks 0.45 J/m² behind: electron barrier 0.12 eV, hole barrier 2.58 eV, dipole +0.12 eV and work of separation 2.05 J/m², with a bare work function of 3.93 eV for Nb₆C₅ and C–Ti nearest across (its joined cell's furthest atom, of O, moved 1.38 Å; less sure, for charge in r²SCAN's own bands, a rearranged joined cell and the start of a reaction or of mixing)"], "bonding": "shortest distance across 2.03 Å (Nb–O, the film's atom first); contacts within 1.17 times their covalent radii and 0.7 Å of both atoms' shortest: Nb–O 10.4 per nm² at 2.03–2.18 Å, C–Ti 5.2 per nm² at 2.07–2.34 Å, Nb–Ti 1.3 per nm² at 3.42 Å", "structure": {"cell_A": [[3.93, 3.93, 0.0], [-11.789, 7.859, 0.0], [0.0, 0.0, 46.08]], "symbols": "Pb O Ti O O Pb O Ti O O Pb O Ti O O Pb O Ti O O Pb O Ti O O Pb O Ti O O Pb O Ti O O Pb O Ti O O Pb O Ti O O Pb O Ti O O Pb O Ti O O Pb O Ti O O Pb O Ti O O Pb O Ti O O Pb O Ti O O Pb O Ti O O Pb O Ti O O Pb O Ti O O Pb O Ti O O Pb O Ti O O Pb O Ti O O Pb O Ti O O Pb O Ti O O Pb O Ti O O Pb O Ti O O Nb C Nb C Nb C Nb C Nb C Nb Nb C Nb C Nb C Nb C Nb C Nb Nb C Nb C Nb C Nb C Nb C Nb Nb C Nb C Nb C Nb C Nb C Nb Nb C Nb C Nb C Nb C Nb C Nb Nb C Nb C Nb C Nb C Nb C Nb Nb C Nb C Nb C Nb C Nb C Nb Nb C Nb C Nb C Nb C Nb C Nb", "substrate_atoms": 125, "positions_from_the_learned_potential_A": [[-7.42, 7.91, 6.66], [-6.03, 9.82, 6.65], [-5.77, 9.85, 8.52], [-7.9, 9.79, 8.57], [-6.02, 7.85, 8.53], [-7.65, 7.89, 10.58], [-5.98, 9.81, 10.55], [-5.89, 9.82, 12.51], [-7.86, 9.82, 12.51], [-5.89, 7.86, 12.51], [-7.86, 7.86, 14.47], [-5.89, 9.82, 14.47], [-5.89, 9.82, 16.44], [-7.86, 9.82, 16.44], [-5.89, 7.86, 16.44], [-7.86, 7.86, 18.4], [-5.89, 9.82, 18.4], [-5.89, 9.86, 20.27], [-7.9, 9.84, 20.31], [-5.93, 7.82, 20.36], [-7.73, 7.81, 21.98], [-6.04, 9.72, 22.24], [-5.75, 9.82, 23.99], [-7.78, 9.39, 24.44], [-5.61, 7.99, 24.45], [-3.49, 3.98, 6.66], [-2.1, 5.89, 6.65], [-1.84, 5.92, 8.52], [-3.97, 5.86, 8.57], [-2.09, 3.92, 8.53], [-3.72, 3.96, 10.58], [-2.05, 5.88, 10.55], [-1.96, 5.89, 12.51], [-3.93, 5.89, 12.51], [-1.96, 3.93, 12.51], [-3.93, 3.93, 14.47], [-1.96, 5.89, 14.47], [-1.96, 5.89, 16.44], [-3.93, 5.89, 16.44], [-1.96, 3.93, 16.44], [-3.93, 3.93, 18.4], [-1.96, 5.89, 18.4], [-1.85, 5.85, 20.51], [-3.93, 5.85, 20.31], [-1.93, 3.88, 20.42], [-3.93, 4.27, 22.67], [-2.19, 5.91, 22.34], [-2.29, 6.31, 25.05], [-4.03, 5.59, 24.71], [-1.77, 3.52, 25.48], [-3.49, 7.91, 6.66], [-6.03, 5.89, 6.65], [-5.77, 5.92, 8.52], [-7.9, 5.86, 8.57], [-2.09, 7.85, 8.53], [-3.72, 7.89, 10.58], [-5.98, 5.88, 10.55], [-5.89, 5.89, 12.51], [-7.86, 5.89, 12.51], [-1.96, 7.86, 12.51], [-3.93, 7.86, 14.47], [-5.89, 5.89, 14.47], [-5.89, 5.89, 16.44], [-7.86, 5.89, 16.44], [-1.96, 7.86, 16.44], [-3.93, 7.86, 18.4], [-5.89, 5.89, 18.4], [-5.76, 5.85, 20.32], [-7.88, 5.87, 20.45], [-2.0, 7.84, 20.38], [-3.68, 7.95, 22.24], [-5.76, 5.75, 22.44], [-6.04, 6.22, 24.54], [-7.88, 6.23, 23.95], [-2.49, 8.13, 24.87], [-11.35, 7.91, 6.66], [1.83, 1.96, 6.65], [-9.7, 9.85, 8.52], [-0.04, 1.93, 8.57], [-9.95, 7.85, 8.53], [-11.58, 7.89, 10.58], [1.88, 1.95, 10.55], [-9.82, 9.82, 12.51], [0.0, 1.96, 12.51], [-9.82, 7.86, 12.51], [0.0, 0.0, 14.47], [-9.82, 9.82, 14.47], [-9.82, 9.82, 16.44], [0.0, 1.96, 16.44], [-9.82, 7.86, 16.44], [0.0, 0.0, 18.4], [-9.82, 9.82, 18.4], [1.91, 2.04, 20.33], [-0.04, 1.9, 20.46], [-9.82, 7.86, 20.37], [3.8, 3.96, 22.2], [2.01, 2.03, 22.41], [-9.63, 9.38, 24.15], [0.73, 2.37, 24.97], [-10.19, 7.71, 24.13], [0.44, 3.98, 6.66], [-2.1, 1.96, 6.65], [-1.84, 1.99, 8.52], [-0.04, 5.86, 8.57], [1.84, 3.92, 8.53], [0.21, 3.96, 10.58], [-2.05, 1.95, 10.55], [-1.96, 1.96, 12.51], [-0.0, 5.89, 12.51], [1.96, 3.93, 12.51], [0.0, 3.93, 14.47], [-1.96, 1.96, 14.47], [-1.96, 1.96, 16.44], [-0.0, 5.89, 16.44], [1.96, 3.93, 16.44], [0.0, 3.93, 18.4], [-1.96, 1.96, 18.4], [-1.98, 2.03, 20.21], [0.06, 5.88, 20.51], [1.95, 3.95, 20.43], [0.1, 4.26, 23.41], [2.27, 4.99, 23.81], [-1.1, 1.39, 25.57], [-0.49, 6.25, 24.45], [3.38, 3.58, 26.08], [-8.36, 5.99, 39.43], [-8.96, 7.93, 39.24], [-9.64, 9.95, 38.83], [-6.48, 6.3, 38.8], [-7.1, 8.45, 38.32], [-7.81, 10.57, 38.18], [-0.72, 0.9, 37.78], [-5.19, 9.06, 37.63], [-9.92, 7.23, 37.32], [1.34, 1.56, 36.99], [-7.21, 5.61, 36.69], [-8.52, 10.13, 36.01], [2.59, 4.36, 35.84], [-5.86, 8.51, 35.51], [-6.58, 10.65, 35.24], [0.67, 1.02, 35.04], [-3.99, 9.07, 34.65], [-8.64, 7.3, 34.28], [-9.26, 9.46, 34.07], [1.79, 3.74, 33.84], [-6.63, 7.9, 33.5], [-7.3, 9.97, 33.27], [-4.72, 8.62, 32.57], [-9.32, 6.76, 32.34], [-9.89, 8.95, 31.99], [1.16, 3.24, 31.76], [-7.31, 7.36, 31.55], [-8.04, 9.51, 31.17], [3.04, 3.81, 30.79], [-5.45, 7.94, 30.61], [-6.18, 10.09, 30.32], [-10.68, 8.35, 30.01], [0.44, 2.55, 29.77], [-8.76, 9.04, 29.11], [2.37, 3.29, 28.87], [-6.05, 7.4, 28.55], [-6.84, 9.52, 28.16], [-11.3, 7.81, 27.98], [-0.34, 2.08, 27.67], [-8.8, 6.2, 27.59], [-9.43, 8.34, 27.0], [1.54, 2.81, 26.97], [-6.95, 6.64, 26.51], [-7.54, 8.6, 26.33], [-0.5, 4.03, 39.43], [-1.1, 5.97, 39.24], [-5.71, 4.06, 38.83], [1.38, 4.33, 38.8], [-3.17, 2.56, 38.32], [-3.88, 4.68, 38.18], [-4.65, 6.8, 37.78], [-1.26, 3.16, 37.63], [-2.06, 5.26, 37.32], [-2.59, 7.45, 36.99], [0.65, 3.64, 36.69], [-4.59, 4.24, 36.01], [-5.27, 6.32, 35.84], [-1.93, 2.62, 35.51], [-2.65, 4.76, 35.24], [-3.26, 6.91, 35.04], [-0.06, 3.17, 34.65], [-0.79, 5.34, 34.28], [-5.33, 3.57, 34.07], [-6.07, 5.71, 33.84], [-2.7, 2.01, 33.5], [-3.37, 4.07, 33.27], [-0.79, 2.73, 32.57], [-1.46, 4.79, 32.34], [-2.03, 6.99, 31.99], [-6.7, 5.2, 31.76], [0.56, 5.39, 31.55], [-4.11, 3.62, 31.17], [-4.84, 5.77, 30.81], [-1.51, 2.05, 30.61], [-2.25, 4.17, 30.33], [-2.82, 6.36, 30.01], [-3.51, 8.47, 29.82], [-0.9, 7.08, 29.07], [-5.5, 5.23, 28.86], [-2.15, 1.55, 28.58], [-2.9, 3.66, 28.26], [-3.49, 5.86, 28.11], [-4.26, 7.98, 27.68], [-1.05, 4.22, 27.32], [-1.69, 6.38, 27.0], [-6.39, 4.62, 26.98], [0.96, 4.85, 26.54], [-3.58, 2.83, 26.33]], "relaxed_positions_A": [[-7.42, 7.91, 6.66], [-6.03, 9.82, 6.65], [-5.77, 9.85, 8.52], [-7.9, 9.79, 8.57], [-6.02, 7.85, 8.53], [-7.65, 7.89, 10.58], [-5.98, 9.81, 10.55], [-5.89, 9.82, 12.51], [-7.86, 9.82, 12.51], [-5.89, 7.86, 12.51], [-7.86, 7.86, 14.47], [-5.89, 9.82, 14.47], [-5.89, 9.82, 16.44], [-7.86, 9.82, 16.44], [-5.89, 7.86, 16.44], [-7.86, 7.86, 18.4], [-5.89, 9.82, 18.4], [-5.86, 9.87, 20.32], [-7.91, 9.83, 20.3], [-5.92, 7.81, 20.38], [-7.71, 7.87, 22.03], [-6.09, 9.75, 22.26], [-5.69, 9.81, 24.09], [-7.78, 9.34, 24.44], [-5.57, 7.92, 24.26], [-3.49, 3.98, 6.66], [-2.1, 5.89, 6.65], [-1.84, 5.92, 8.52], [-3.97, 5.86, 8.57], [-2.09, 3.92, 8.53], [-3.72, 3.96, 10.58], [-2.05, 5.88, 10.55], [-1.96, 5.89, 12.51], [-3.93, 5.89, 12.51], [-1.96, 3.93, 12.51], [-3.93, 3.93, 14.47], [-1.96, 5.89, 14.47], [-1.96, 5.89, 16.44], [-3.93, 5.89, 16.44], [-1.96, 3.93, 16.44], [-3.93, 3.93, 18.4], [-1.96, 5.89, 18.4], [-1.85, 5.87, 20.51], [-3.94, 5.83, 20.31], [-1.95, 3.88, 20.4], [-3.89, 4.22, 22.6], [-2.19, 5.91, 22.34], [-2.31, 6.29, 25.03], [-4.05, 5.55, 24.67], [-1.78, 3.52, 25.49], [-3.49, 7.91, 6.66], [-6.03, 5.89, 6.65], [-5.77, 5.92, 8.52], [-7.9, 5.86, 8.57], [-2.09, 7.85, 8.53], [-3.72, 7.89, 10.58], [-5.98, 5.88, 10.55], [-5.89, 5.89, 12.51], [-7.86, 5.89, 12.51], [-1.96, 7.86, 12.51], [-3.93, 7.86, 14.47], [-5.89, 5.89, 14.47], [-5.89, 5.89, 16.44], [-7.86, 5.89, 16.44], [-1.96, 7.86, 16.44], [-3.93, 7.86, 18.4], [-5.89, 5.89, 18.4], [-5.76, 5.86, 20.33], [-7.88, 5.86, 20.45], [-2.0, 7.83, 20.36], [-3.71, 7.94, 22.25], [-5.74, 5.71, 22.44], [-5.96, 6.16, 24.45], [-7.86, 6.21, 23.93], [-2.52, 8.11, 24.84], [-11.35, 7.91, 6.66], [1.83, 1.96, 6.65], [-9.7, 9.85, 8.52], [-0.04, 1.93, 8.57], [-9.95, 7.85, 8.53], [-11.58, 7.89, 10.58], [1.88, 1.95, 10.55], [-9.82, 9.82, 12.51], [0.0, 1.96, 12.51], [-9.82, 7.86, 12.51], [0.0, 0.0, 14.47], [-9.82, 9.82, 14.47], [-9.82, 9.82, 16.44], [0.0, 1.96, 16.44], [-9.82, 7.86, 16.44], [0.0, 0.0, 18.4], [-9.82, 9.82, 18.4], [1.92, 2.04, 20.33], [-0.05, 1.9, 20.44], [-9.83, 7.86, 20.37], [3.84, 3.92, 22.2], [2.02, 2.04, 22.41], [-9.63, 9.38, 24.15], [0.72, 2.38, 24.97], [-10.2, 7.71, 24.11], [0.44, 3.98, 6.66], [-2.1, 1.96, 6.65], [-1.84, 1.99, 8.52], [-0.04, 5.86, 8.57], [1.84, 3.92, 8.53], [0.21, 3.96, 10.58], [-2.05, 1.95, 10.55], [-1.96, 1.96, 12.51], [0.0, 5.89, 12.51], [1.96, 3.93, 12.51], [0.0, 3.93, 14.47], [-1.96, 1.96, 14.47], [-1.96, 1.96, 16.44], [0.0, 5.89, 16.44], [1.96, 3.93, 16.44], [0.0, 3.93, 18.4], [-1.96, 1.96, 18.4], [-1.97, 2.02, 20.21], [0.05, 5.88, 20.51], [1.95, 3.95, 20.41], [0.14, 4.27, 23.41], [2.27, 4.98, 23.85], [-1.1, 1.41, 25.6], [-0.49, 6.29, 24.45], [3.36, 3.57, 26.08], [-8.39, 5.99, 39.43], [-8.98, 7.93, 39.24], [-9.67, 9.95, 38.83], [-6.51, 6.29, 38.8], [-7.13, 8.45, 38.32], [-7.83, 10.57, 38.18], [-0.75, 0.9, 37.78], [-5.21, 9.05, 37.63], [-9.94, 7.23, 37.32], [1.31, 1.55, 37.0], [-7.24, 5.61, 36.69], [-8.55, 10.13, 36.01], [2.56, 4.35, 35.84], [-5.88, 8.51, 35.51], [-6.6, 10.65, 35.24], [0.64, 1.02, 35.04], [-4.02, 9.06, 34.65], [-8.67, 7.3, 34.28], [-9.28, 9.46, 34.07], [1.77, 3.74, 33.84], [-6.66, 7.9, 33.5], [-7.33, 9.96, 33.27], [-4.75, 8.62, 32.57], [-9.35, 6.75, 32.34], [-9.92, 8.95, 31.99], [1.13, 3.23, 31.76], [-7.33, 7.35, 31.56], [-8.06, 9.52, 31.17], [2.99, 3.82, 30.78], [-5.48, 7.94, 30.6], [-6.22, 10.1, 30.33], [-10.72, 8.34, 30.02], [0.41, 2.53, 29.77], [-8.79, 9.05, 29.08], [2.35, 3.27, 28.88], [-6.06, 7.38, 28.54], [-6.87, 9.52, 28.21], [-11.33, 7.82, 27.97], [-0.35, 2.08, 27.66], [-8.9, 6.18, 27.42], [-9.45, 8.39, 27.03], [1.52, 2.84, 26.95], [-6.94, 6.69, 26.52], [-7.53, 8.63, 26.32], [-0.53, 4.02, 39.43], [-1.12, 5.96, 39.24], [-5.74, 4.06, 38.83], [1.35, 4.33, 38.8], [-3.2, 2.55, 38.32], [-3.9, 4.67, 38.18], [-4.68, 6.79, 37.78], [-1.28, 3.16, 37.63], [-2.09, 5.26, 37.32], [-2.62, 7.45, 37.0], [0.62, 3.64, 36.69], [-4.62, 4.23, 36.01], [-5.3, 6.32, 35.84], [-1.95, 2.62, 35.51], [-2.67, 4.75, 35.24], [-3.29, 6.91, 35.04], [-0.09, 3.17, 34.65], [-0.81, 5.33, 34.28], [-5.35, 3.57, 34.07], [-6.09, 5.71, 33.84], [-2.73, 2.01, 33.5], [-3.4, 4.07, 33.27], [-0.82, 2.73, 32.57], [-1.49, 4.79, 32.34], [-2.06, 6.98, 31.99], [-6.73, 5.2, 31.76], [0.52, 5.38, 31.57], [-4.14, 3.6, 31.16], [-4.88, 5.78, 30.79], [-1.54, 2.05, 30.61], [-2.3, 4.17, 30.35], [-2.86, 6.35, 30.0], [-3.52, 8.44, 29.82], [-0.94, 7.09, 29.04], [-5.53, 5.22, 28.85], [-2.15, 1.56, 28.56], [-2.91, 3.67, 28.27], [-3.51, 5.82, 28.09], [-4.27, 8.0, 27.68], [-1.06, 4.23, 27.31], [-1.71, 6.4, 27.01], [-6.42, 4.62, 26.93], [0.94, 4.87, 26.56], [-3.62, 2.84, 26.31]], "largest_force_eV_per_A": 0.039}, "notes_on_the_results": {"warnings": ["The Fermi level has reached r²SCAN's own conduction band, whose carriers hold it back, so the barriers are less sure. The edges are read just behind the relaxed atoms.", "The joined cell has rearranged, moving an atom of O in PbTiO₃ by 2.3 Å, and another search could end elsewhere.", "The crystals have begun to react or mix, and the values include that. These atoms have lost at least half of their shortest bonds to their own crystal, and are bonded to the other: 3 O of PbTiO₃ (from Ti to Nb)."]}, "run_times": ["structure search with the learned potential PET-MAD and D3 (213 atoms): 979 s on 16 vCPUs (AMD EPYC).", "r²SCAN+rVV10 potentials and edges of a bulk crystal in our DFT code (5 atoms): 7 s on 16 vCPUs (AMD EPYC).", "HSE06 band edges of a bulk crystal in our DFT code (5 atoms): 5 s on 16 vCPUs (AMD EPYC).", "r²SCAN+rVV10 relaxation of a slab in our DFT code, 7 runs (88 to 213 atoms): 130 to 1,687 s each on 16 vCPUs (AMD EPYC, Intel Xeon).", "r²SCAN+rVV10 single point of a slab in our DFT code, 7 runs (88 to 213 atoms): 54 to 594 s each on 16 vCPUs (AMD EPYC)."]}